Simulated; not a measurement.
{"material": "Pbcn W₂C(010) on Immm CsO(011)", "family": "metals on semiconductors and insulators", "design": {"substrate": "CsO", "film": "W2C", "fit": 1}, "method": "One abrupt interface between two stoichiometric slabs in vacuum, at 0 K, with the film strained to the substrate. Indices are on the axes of each space group's standard setting. Each crystal was relaxed beforehand in r²SCAN+rVV10 in VASP. The learned potential PET-MAD ranked its faces and endings, and with D3 chose the arrangement, and but for magnetic metals and some other magnets set the film's thinning and inner displacements and each slab's far face, which DFT holds as they are. r²SCAN+rVV10 in our DFT code (PAW, 480 eV, dipole correction) relaxed up to 6 Å on each side of the interface, and the same atoms of each slab alone, for up to three pairs of endings. The values are those of the pair with the highest work of separation less the cost of its two cuts, which is the potential's less what the bare slabs gain in DFT. Band edges are those of the unstrained bulk crystals in HSE06, plus any spin–orbit shift from r²SCAN in VASP, lined up by the atoms' potentials in each slab's middle, and followed to the interface along any field there.", "check_against_measurements": {"summary": "The barriers were compared with published measurements on 249 pairs, whatever face was measured and with a pair's two barriers related by its measured gap, and were 0.45 eV off for electrons and 0.53 for holes (root mean square), with the largest misses on wide gaps. Their differences between two substrates under one metal beat predicting none, though for electrons only narrowly without the gaps of over 5 eV, but those between two metals on one substrate didn't: they were 0.44 eV off against 0.38, though 70% of those measured at 0.2 eV or more had the right sign. The works were compared with those of 62 pairs, mostly from liquid drops on ceramics or glass and then raised by 28% (the median by which the solid metals' calculated surface energies exceed their liquids' measured surface tensions), and were 0.76 J/m² too high on average, most of all on nitrides, SiC and diamond, and their differences were worse than predicting none (1.04 against 0.54 J/m²). The dipole is unchecked. Where two metals' barriers were calculated to differ by 0.65 eV or more, the measured difference was typically a third of that, so a ranking of metals is the calculation's, and may not hold in real contacts. The 25 electron barriers that were calculated at 0.6 eV or less, with 1.5 eV or more for holes, were 0.5 eV too low on average. About a fifth of the library was added after this comparison: most of its magnets, ordered alloys and semimetals, every crystal of over 24 atoms, and those with Pr, Nd or a noble gas. Eleven electron barriers with those metals, seven of them Cr's, were then 0.77 eV off, or 0.43 without Cr on BN, which was 2.2 eV too low. Three more were stopped unfinished.", "properties": {"electron barrier": {"bar": "missed, with an error in a change of substrate of 0.63 eV, against a bar of 0.40 and 1.31 for predicting no change", "least_change_taken_as_resolved": "0.65 eV"}, "hole barrier": {"bar": "missed, with an error in a change of substrate of 0.80 eV, against a bar of 0.40 and 1.71 for predicting no change", "least_change_taken_as_resolved": "0.8 eV"}}, "failed": {"a barrier's change between two metals on one substrate": "an error of 0.44 eV, against a bar of 0.40 and 0.38 for predicting no change", "work of separation": "an error in a change of 1.04 J/m², against a bar of 0.45 and 0.54 for predicting no change"}}, "known_limit": "Against measurements of liquid metals on crystals with a gap, this method's works of separation did worse than predicting no change. They are those of ideal, clean faces, and can be many times the measured ones, above all on diamond, SiC and nitrides. Our DFT code often warns that a k-mesh, which is shifted off Γ, lacks the crystal's symmetry. For 107 bulk crystals with that warning, the HSE06 gaps were within 0.1 eV of VASP's. Its effect on the slabs is untested.", "warnings": ["Nothing tests how far the two crystals would react in time, or whether this interface could be grown. Other faces, endings or oxygen contents can give very different values."], "caution": "Some of these results are doubtful; see the notes after them.", "substrate": {"formula": "CsO", "space_group": "Immm", "lattice_lengths_A": [4.281, 6.384, 7.485], "face": "(011)", "cells_in_the_ending": 1, "outer_planes_before_relaxing": "Cs, O at 0.6 Å, O at 1.8 Å, Cs at 2.4 Å", "on_the_relaxed_bare_face": "each element's outermost atom lies at a depth of 0.0 Å for Cs and 0.7 Å for O", "hse06_gap_eV": 3.23, "r2scan_rvv10_gap_without_spin_orbit_coupling_eV": 2.08, "spin_orbit_coupling_included": true, "bare_ionisation_energy_eV": 2.47, "bare_electron_affinity_eV": -0.76}, "film": {"formula": "W2C", "space_group": "Pbcn", "lattice_lengths_A": [4.705, 6.063, 5.194], "face": "(010)", "cells_in_the_ending": 1, "outer_planes_before_relaxing": "W₂C, W₂C at 1.5 Å", "on_the_relaxed_bare_face": "each element's outermost atom lies at a depth of 0.0 Å for C and 0.3 Å for W", "note": "The lattice lengths are the unstrained crystal's, and the bare levels the strained film's.", "bare_work_function_eV": 4.32}, "fit": "4 cells of W₂C(010) on 5 of CsO(011), with [100] along [01-1], in 105.3 Å² and 176 atoms; the film is strained by +4.5% and +3.0% in the plane and −3.8% along its normal", "values": {"electron_barrier_eV": 2.47, "hole_barrier_eV": 0.75, "work_of_separation_J_per_m2": 0.45, "shortest_distance_across_A": 3.33, "interface_dipole_eV": 2.61}, "standard_errors": {"work_of_separation_J_per_m2": 0.02, "electron_barrier_eV": 0.2, "hole_barrier_eV": 0.2, "interface_dipole_eV": 0.24, "shortest_distance_across_A": 0.05}, "definitions": {"electron_barrier_eV": "The substrate's conduction edge less the Fermi level.", "hole_barrier_eV": "The Fermi level less the substrate's valence edge.", "work_of_separation_J_per_m2": "The energy to part the interface into two relaxed slabs, with the film still strained.", "shortest_distance_across_A": "The shortest distance between an atom of the substrate and one of the film.", "interface_dipole_eV": "How far joining raises the film's levels against the substrate's, from where a common vacuum level puts them.", "standard_errors": "Rough allowances for tied endings, a field in a slab, charge in r²SCAN's bands or a semimetal's gap on the k-mesh. They aren't statistical, and leave out the method's own error."}, "search": ["the learned potential PET-MAD, with D3's dispersion, relaxed 32 placings of 2 pairs of endings, and has a work of separation of 0.62 J/m² for this one", "CsO ends, before relaxing and in one cell of its face, in Cs, O at 0.6 Å, O at 1.8 Å, Cs at 2.4 Å", "W₂C ends, before relaxing and in one cell of its face, in W₂C, W₂C at 1.5 Å"], "other_endings": ["in the same DFT with W₂C ending in W₂C, W₂C at 1.6 Å, which ranks 0.01 J/m² behind: electron barrier 2.48 eV, hole barrier 0.74 eV, dipole +2.88 eV and work of separation 0.49 J/m², with a bare work function of 4.60 eV for W₂C and C–Cs nearest across (its joined cell's furthest atom, of W, moved 0.43 Å; less sure, for charge in r²SCAN's own bands)", "another pair of endings ties with the first, in this ranking or in the potential's alone, so its values could have come first"], "bonding": "shortest distance across 3.33 Å (C–Cs, the film's atom first); contacts within 1.17 times their covalent radii and 0.7 Å of both atoms' shortest: C–Cs 3.8 per nm² at 3.33–3.74 Å, W–Cs 6.6 per nm² at 3.50–4.22 Å", "structure": {"cell_A": [[0.0, 9.837, 0.0], [-10.702, -4.919, 0.0], [0.0, 0.0, 44.8]], "symbols": "Cs O O Cs Cs O O Cs Cs O O Cs Cs O O Cs Cs O O Cs Cs O O Cs Cs O O Cs Cs O O Cs Cs O O Cs Cs O O Cs Cs O O Cs Cs O O Cs Cs O O Cs Cs O O Cs Cs O O Cs Cs O O Cs Cs O O Cs Cs O O Cs Cs O O Cs Cs O O Cs W W C C W W W W C C W W W W C C W W W W C C W W W W C C W W W W C C W W W W C C W W W W C C W W W W C C W W W W C C W W W W C C W W W W C C W W W W C C W W W W C C W W W W C C W W W W C C W W", "substrate_atoms": 80, "positions_from_the_learned_potential_A": [[-8.58, 1.58, 7.07], [-8.58, 4.65, 7.79], [-6.44, 0.74, 8.91], [-6.43, 3.76, 9.55], [-6.42, 0.9, 12.01], [-6.42, 3.91, 12.65], [-6.42, 4.89, 13.8], [-8.56, 2.98, 14.43], [-8.56, 0.12, 16.87], [-8.56, 3.13, 17.51], [-8.56, 4.11, 18.65], [-6.42, 2.21, 19.29], [-8.52, 4.24, 21.79], [-6.36, 2.32, 22.36], [-6.35, 3.33, 23.45], [-8.47, 1.54, 24.4], [-4.3, 1.58, 7.07], [-4.3, 4.65, 7.79], [-2.16, 0.74, 8.91], [-2.15, 3.76, 9.55], [-2.14, 0.9, 12.01], [-2.14, 3.91, 12.65], [-2.14, 4.89, 13.8], [-4.28, 2.98, 14.43], [-4.28, 0.12, 16.87], [-4.28, 3.13, 17.51], [-4.28, 4.11, 18.65], [-2.14, 2.21, 19.29], [-4.22, 4.27, 21.83], [-2.11, 2.29, 22.37], [-2.08, 3.29, 23.45], [-4.17, 1.48, 24.37], [-6.44, 6.5, 7.07], [-6.44, -0.27, 7.79], [-4.3, 5.66, 8.91], [-4.29, -1.16, 9.55], [-4.28, 5.82, 12.01], [-4.28, -1.01, 12.65], [-4.28, -0.03, 13.8], [-6.42, -1.94, 14.43], [-6.42, 5.04, 16.87], [-6.42, -1.78, 17.51], [-6.42, -0.81, 18.65], [-4.28, 7.12, 19.29], [-6.41, -0.61, 21.79], [-4.27, 7.26, 22.32], [-4.29, -1.56, 23.38], [-6.45, 6.43, 24.26], [-0.02, 1.58, 7.07], [-0.02, 4.65, 7.79], [-8.58, 5.66, 8.91], [-8.57, -1.16, 9.55], [-8.56, 5.82, 12.01], [-8.56, -1.01, 12.65], [-8.56, -0.03, 13.8], [0.0, 2.98, 14.43], [-0.0, 0.12, 16.87], [0.0, 3.13, 17.51], [-0.0, 4.11, 18.65], [-8.56, -2.71, 19.29], [-10.69, -0.61, 21.83], [-8.56, -2.59, 22.32], [-8.55, -1.58, 23.4], [-10.64, -3.47, 24.28], [-2.16, 6.5, 7.07], [-2.16, -0.27, 7.79], [-0.02, 5.66, 8.91], [-0.01, 8.68, 9.55], [-0.0, 5.82, 12.01], [0.0, 8.83, 12.65], [-0.0, 9.81, 13.8], [-2.14, 7.9, 14.43], [-2.14, 5.04, 16.87], [-2.14, 8.05, 17.51], [-2.14, -0.81, 18.65], [0.0, 7.12, 19.29], [-2.12, -0.66, 21.78], [-10.67, 2.34, 22.35], [-10.67, 3.35, 23.42], [-2.16, 6.51, 24.38], [-8.18, -3.34, 37.43], [-5.98, -0.79, 37.43], [-9.76, -2.07, 37.73], [-7.08, -2.06, 36.27], [-8.82, -0.7, 36.31], [-10.7, -3.43, 36.31], [-6.19, -0.9, 34.72], [-7.97, -3.23, 34.72], [-9.76, 0.39, 34.75], [-7.08, 0.4, 33.32], [-10.66, -3.25, 33.33], [-8.86, -0.88, 33.33], [-7.98, -3.35, 31.8], [-6.18, -0.78, 31.8], [-9.76, -2.07, 31.83], [-7.08, -2.06, 30.39], [-8.87, -0.77, 30.44], [-10.65, -3.37, 30.44], [-6.15, -0.96, 28.84], [-8.02, -3.17, 28.84], [-9.74, 0.38, 28.87], [-7.08, 0.39, 27.37], [-0.15, 1.69, 27.72], [-8.65, -0.91, 27.7], [-2.83, 6.49, 37.43], [-0.63, 9.05, 37.43], [-4.4, 7.77, 37.73], [-1.73, 7.77, 36.27], [-3.47, -0.7, 36.31], [-5.35, 6.41, 36.31], [-0.84, 8.94, 34.72], [-2.62, 6.61, 34.72], [-4.41, 0.39, 34.75], [-1.73, 0.4, 33.32], [-5.31, 6.59, 33.33], [-3.51, -0.88, 33.33], [-2.63, 6.49, 31.8], [-0.83, 9.05, 31.8], [-4.41, 7.77, 31.83], [-1.73, 7.77, 30.39], [-3.52, -0.76, 30.44], [-5.3, 6.47, 30.44], [-0.8, 8.88, 28.84], [-2.67, 6.67, 28.84], [-4.4, 0.39, 28.87], [-1.73, 0.4, 27.38], [-5.49, 6.6, 27.74], [-3.3, -0.9, 27.7], [-8.18, 1.57, 37.43], [-5.98, 4.13, 37.43], [-9.76, 2.85, 37.73], [-7.08, 2.85, 36.27], [-8.82, 4.21, 36.31], [-10.7, 1.49, 36.31], [-6.19, 4.02, 34.72], [-7.97, 1.69, 34.72], [-9.76, 5.31, 34.75], [-7.08, 5.31, 33.32], [-10.66, 1.67, 33.33], [-8.86, 4.04, 33.33], [-7.98, 1.57, 31.8], [-6.19, 4.14, 31.8], [-9.76, 2.85, 31.83], [-7.08, 2.85, 30.39], [-8.87, 4.15, 30.44], [-10.65, 1.55, 30.43], [-6.14, 3.96, 28.84], [-8.02, 1.75, 28.84], [-9.76, 5.31, 28.88], [-7.08, 5.32, 27.41], [-0.14, 6.61, 27.73], [-8.66, 4.02, 27.71], [-2.83, 1.57, 37.43], [-0.63, 4.13, 37.43], [-4.4, 2.85, 37.73], [-1.73, 2.85, 36.27], [-3.47, 4.21, 36.31], [-5.35, 1.49, 36.31], [-0.84, 4.02, 34.72], [-2.62, 1.69, 34.72], [-4.41, 5.31, 34.75], [-1.73, 5.31, 33.32], [-5.31, 1.67, 33.33], [-3.51, 4.04, 33.33], [-2.63, 1.57, 31.8], [-0.83, 4.14, 31.8], [-4.41, 2.85, 31.83], [-1.73, 2.85, 30.39], [-3.52, 4.15, 30.44], [-5.3, 1.55, 30.44], [-0.79, 3.96, 28.84], [-2.67, 1.75, 28.84], [-4.4, 5.3, 28.88], [-1.72, 5.31, 27.41], [-5.51, 1.68, 27.72], [-3.3, 4.02, 27.71]], "relaxed_positions_A": [[-8.58, 1.58, 7.07], [-8.58, 4.65, 7.79], [-6.44, 0.74, 8.91], [-6.43, 3.76, 9.55], [-6.42, 0.9, 12.01], [-6.42, 3.91, 12.65], [-6.42, 4.89, 13.8], [-8.56, 2.98, 14.43], [-8.56, 0.12, 16.87], [-8.56, 3.13, 17.51], [-8.56, 4.11, 18.65], [-6.42, 2.21, 19.29], [-8.51, 4.24, 21.77], [-6.37, 2.3, 22.36], [-6.37, 3.3, 23.42], [-8.48, 1.43, 24.32], [-4.3, 1.58, 7.07], [-4.3, 4.65, 7.79], [-2.16, 0.74, 8.91], [-2.15, 3.76, 9.55], [-2.14, 0.9, 12.01], [-2.14, 3.91, 12.65], [-2.14, 4.89, 13.8], [-4.28, 2.98, 14.43], [-4.28, 0.12, 16.87], [-4.28, 3.13, 17.51], [-4.28, 4.11, 18.65], [-2.14, 2.21, 19.29], [-4.24, 4.26, 21.79], [-2.12, 2.29, 22.38], [-2.11, 3.3, 23.43], [-4.21, 1.37, 24.28], [-6.44, 6.5, 7.07], [-6.44, -0.27, 7.79], [-4.3, 5.66, 8.91], [-4.29, -1.16, 9.55], [-4.28, 5.82, 12.01], [-4.28, -1.01, 12.65], [-4.28, -0.03, 13.8], [-6.42, -1.94, 14.43], [-6.42, 5.04, 16.87], [-6.42, -1.78, 17.51], [-6.42, -0.81, 18.65], [-4.28, 7.12, 19.29], [-6.43, -0.64, 21.74], [-4.26, 7.25, 22.36], [-4.28, -1.55, 23.38], [-6.44, 6.4, 24.26], [-0.02, 1.58, 7.07], [-0.02, 4.65, 7.79], [-8.58, 5.66, 8.91], [-8.57, -1.16, 9.55], [-8.56, 5.82, 12.01], [-8.56, -1.01, 12.65], [-8.56, -0.03, 13.8], [0.0, 2.98, 14.43], [0.0, 0.12, 16.87], [0.0, 3.13, 17.51], [0.0, 4.11, 18.65], [-8.56, -2.71, 19.29], [-10.7, -0.64, 21.78], [-8.56, -2.6, 22.38], [-8.57, -1.57, 23.42], [-10.69, -3.51, 24.25], [-2.16, 6.5, 7.07], [-2.16, -0.27, 7.79], [-0.02, 5.66, 8.91], [-0.01, 8.68, 9.55], [0.0, 5.82, 12.01], [0.0, 8.83, 12.65], [0.0, 9.81, 13.8], [-2.14, 7.9, 14.43], [-2.14, 5.04, 16.87], [-2.14, 8.05, 17.51], [-2.14, -0.81, 18.65], [0.0, 7.12, 19.29], [-2.11, -0.67, 21.74], [-10.66, 2.32, 22.36], [-10.67, 3.34, 23.41], [-2.14, 6.41, 24.3], [-8.18, -3.34, 37.45], [-5.98, -0.79, 37.46], [-9.75, -2.07, 37.76], [-7.08, -2.06, 36.29], [-8.82, -0.7, 36.33], [-10.7, -3.43, 36.34], [-6.19, -0.9, 34.74], [-7.97, -3.23, 34.74], [-9.76, 0.4, 34.78], [-7.08, 0.4, 33.34], [-10.66, -3.24, 33.36], [-8.86, -0.88, 33.36], [-7.97, -3.33, 31.82], [-6.2, -0.79, 31.82], [-9.76, -2.06, 31.83], [-7.08, -2.06, 30.37], [-8.88, -0.74, 30.44], [-10.63, -3.39, 30.44], [-6.17, -0.94, 28.82], [-8.01, -3.17, 28.82], [-9.75, 0.39, 28.85], [-7.08, 0.4, 27.39], [-0.15, 1.7, 27.74], [-8.67, -0.9, 27.71], [-2.83, 6.5, 37.45], [-0.63, 9.05, 37.46], [-4.4, 7.77, 37.76], [-1.73, 7.78, 36.29], [-3.47, -0.7, 36.33], [-5.34, 6.41, 36.34], [-0.84, 8.94, 34.74], [-2.62, 6.61, 34.74], [-4.41, 0.4, 34.78], [-1.73, 0.4, 33.34], [-5.31, 6.59, 33.36], [-3.51, -0.88, 33.36], [-2.62, 6.51, 31.82], [-0.85, 9.04, 31.82], [-4.4, 7.78, 31.83], [-1.73, 7.78, 30.37], [-3.53, -0.73, 30.44], [-5.27, 6.45, 30.44], [-0.82, 8.9, 28.82], [-2.66, 6.66, 28.82], [-4.41, 0.4, 28.85], [-1.74, 0.4, 27.4], [-5.48, 6.62, 27.74], [-3.33, -0.9, 27.72], [-8.18, 1.58, 37.45], [-5.98, 4.13, 37.46], [-9.75, 2.85, 37.76], [-7.08, 2.86, 36.29], [-8.82, 4.22, 36.33], [-10.7, 1.49, 36.34], [-6.19, 4.02, 34.74], [-7.97, 1.69, 34.74], [-9.76, 5.32, 34.78], [-7.08, 5.32, 33.34], [-10.66, 1.67, 33.36], [-8.86, 4.04, 33.36], [-7.97, 1.59, 31.82], [-6.2, 4.13, 31.82], [-9.76, 2.86, 31.83], [-7.08, 2.86, 30.37], [-8.88, 4.18, 30.44], [-10.63, 1.53, 30.44], [-6.16, 3.98, 28.82], [-8.0, 1.74, 28.82], [-9.76, 5.31, 28.86], [-7.09, 5.32, 27.43], [-0.13, 6.62, 27.74], [-8.67, 4.03, 27.73], [-2.83, 1.58, 37.45], [-0.63, 4.13, 37.46], [-4.4, 2.85, 37.76], [-1.73, 2.86, 36.29], [-3.47, 4.22, 36.33], [-5.34, 1.49, 36.34], [-0.84, 4.02, 34.74], [-2.62, 1.69, 34.74], [-4.41, 5.32, 34.78], [-1.73, 5.32, 33.34], [-5.31, 1.67, 33.36], [-3.51, 4.04, 33.36], [-2.62, 1.59, 31.82], [-0.84, 4.12, 31.82], [-4.41, 2.86, 31.83], [-1.73, 2.86, 30.37], [-3.53, 4.18, 30.44], [-5.28, 1.53, 30.44], [-0.81, 3.98, 28.82], [-2.66, 1.75, 28.82], [-4.4, 5.31, 28.86], [-1.72, 5.32, 27.42], [-5.5, 1.7, 27.73], [-3.31, 4.03, 27.72]], "largest_force_eV_per_A": 0.029}, "notes_on_the_results": {"warnings": ["The Fermi level has reached r²SCAN's own valence band, whose carriers hold it back, so the barriers are less sure. The edges are read just behind the relaxed atoms."]}, "run_times": ["structure search with the learned potential PET-MAD and D3 (176 atoms): 243 s on 16 vCPUs (AMD EPYC).", "r²SCAN+rVV10 potentials and edges of a bulk crystal in our DFT code (4 atoms): 12 s on 16 vCPUs (AMD EPYC).", "HSE06 band edges of a bulk crystal in our DFT code (4 atoms): 8 s on 16 vCPUs (AMD EPYC).", "r²SCAN+rVV10 relaxation of a slab in our DFT code, 5 runs (80 to 176 atoms): 65 to 789 s each on 16 vCPUs (Intel Xeon).", "r²SCAN+rVV10 single point of a slab in our DFT code, 2 runs (176 atoms): 455 to 476 s each on 60 vCPUs (Intel Xeon).", "r²SCAN+rVV10 single point of a slab in our DFT code, 3 runs (80 to 96 atoms): 40 to 78 s each on 16 vCPUs (AMD EPYC)."]}